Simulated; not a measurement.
{"subject": "Diffusion of F along the Σ11 (113)[1-10] symmetric tilt boundary of Mo (bcc)", "series": ["Solutes and the host's own atoms diffusing along the Σ11 (113)[1-10] symmetric tilt boundary of Mo (bcc), in which the moving element changes", "Diffusion of F along grain boundaries of Mo (bcc), in which the boundary changes", "Diffusion of F along the Σ11 (113)[1-10] symmetric tilt boundary of metals, in which the host changes"], "method": "Plane-wave PAW r²SCAN, at a cutoff of 570 eV, with no spin–orbit coupling, zero-point energy, tunnelling or entropy. The periodic cell has 168 sites and one defect, 10.0 Å from its images. Its size is fixed, as are the atoms at its second boundary, 13.6 Å away. The perfect crystal's cell has 128 sites, and meshes that are about as dense. A learned potential proposed the defect's forms and the hops between them, some of several atoms at once, within about 4.5 Å of the boundary. An optimiser of ours then relaxed on r²SCAN's forces the forms that might be lowest, and the forms and saddles of the lowest routes, aiming at 0.03 eV/Å, on 4 k-points and with a Gaussian smearing of 0.25 eV. Those runs had no spin. Hops in which atoms pass from site to site in a ring round the cell were left out. Each relaxed hop was traced from end to end, in steps that move no atom by more than about 1 Å, so a short one may have no points but its ends and its top. No frequencies were calculated. Each energy is a single point on 22 k-points, with a search for lower electronic states, extrapolated from a smearing of 0.15 eV. There the program solves a few k-points and interpolates to the rest, and the search's trials take a coarser mesh. The other methods are such single points on r²SCAN's deciding structures, on 22 k-points, scaled to their own volume of Mo: PBEsol (510 eV, lengths × 0.9932) and RPBE (510 eV, lengths × 1.008). Lengths, charges and moments are r²SCAN's. A route is a chain of hops that carries F on without end, at least partly along the named direction, and its migration barrier is its highest point over that defect's lowest form. A guest and its vacancy or extra atom travel together, within about half the cell's width, so routes on which they part are left out. Each activation energy counts from the lowest state in its own cell, so where the boundary binds the mover it can have a higher one than the crystal and still carry more. An activation energy adds the cost of forming that defect from the lowest state of F in the same cell, with the host's atoms taken from or given to the perfect crystal.", "known_errors": "In random cases without a gap, a second search, twice as hard and on another potential, changed the easiest direction's value by 0.03 eV on average (2% of the mean value), and by over 0.1 eV in 4 of 32, and the other direction's by 0.02 eV on average (1% of the mean value), and by over 0.1 eV in 3 of 32. In tests, mostly of metals' grain boundaries, a new search in a cell of about twice the area changed the easiest direction's value by 0.15 eV on average (8% of the mean value), and by over 0.1 eV in 7 of 12, and the other direction's by 0.13 eV on average (6% of the mean value), and by over 0.1 eV in 3 of 11. One ordered boundary or interface at 0 K isn't a real one, which is more disordered and has many routes.", "lab_check": "This sort missed its lab check, of activation energies in metals. Differences between guests in one metal were off by 0.41 eV, or 148% of their measured size. Differences between metals' self-diffusion were off by 0.50 eV, or 54% of their measured size. Most guests' measurements are of the triple product, which includes segregation, and were compared with the route's top over the guest in the perfect crystal. The median of three of our higher-energy boundaries stood for a polycrystal. Each was taken in its easiest direction, though a real polycrystal needs the harder ones too.", "clean_boundary": {"method": "r²SCAN", "crystal": "bcc", "sigma": 11, "disorientation_deg": 50.48, "energy_J_m2": 2.032, "excess_volume_A": 0.28, "work_of_separation_J_m2": 4.6, "roomiest_hole_radius_A": 2.22, "roomiest_hole_radius_in_the_bulk_A": 1.76, "repeat_in_coincidence_cells": 1, "found_by": "A search of 5,109 trials on interatomic potentials, ranked by the learned PET-MAD, varied the grains' slide, the boundary's number of atoms and its repeat, at the crystal's composition. r²SCAN relaxed the lowest candidates, and this is the lowest of those that ended soundly, or the simplest that ties with it."}, "in_the_perfect_crystal": [{"defect": "F on a site", "searched": {"PET-MAD": {"starts": 5, "forms": 1}, "r²SCAN": {"forms": 1}}, "forms": [{"form": "A", "F": {"neighbours_A": {"Mo": [2.16, 2.32, 2.32, 2.33, 2.33]}, "next_atom_beyond_those_A": 3.35, "Voronoi_volume_A3": 14.7, "from_the_nearest_Mo_site_A": 1.08, "Bader_charge_e": -0.79}, "over_the_lowest_form_eV": {"r²SCAN": 0.0}}], "lowest_form_over_the_lowest_state_of_F_here_eV": {"r²SCAN": 0.0, "PBEsol": 0.0, "RPBE": 0.0}}, {"defect": "F in place of Mo, with one Mo vacancy", "not_calculated": "The learned potential put this defect's forms, and any routes that it found, over 1 eV above another's."}, {"defect": "F as an interstitial", "searched": {"PET-MAD": {"starts": 18, "forms": 1, "paths": 12}, "r²SCAN": {"forms": 1, "paths": 4}}, "forms": [{"form": "A", "F": {"neighbours_A": {"Mo": [2.03, 2.03, 2.03, 2.04]}, "next_atom_beyond_those_A": 2.9, "Voronoi_volume_A3": 11.0, "Bader_charge_e": -0.82}, "over_the_lowest_form_eV": {"r²SCAN": 0.0}}], "lowest_form_over_the_lowest_state_of_F_here_eV": {"r²SCAN": 0.35, "PBEsol": 0.41, "RPBE": 0.51}, "main_hops": [{"hop": 1, "between_forms": ["A", "A"], "atoms_that_move_A": [["F", 1.58]], "F_at_the_top": {"neighbours_A": {"Mo": [1.99, 1.99, 2.07, 2.35, 2.36]}, "next_atom_beyond_those_A": 2.78, "Voronoi_volume_A3": 11.0, "Bader_charge_e": -0.83}, "top_over_its_two_ends_eV": {"r²SCAN": [0.22, 0.22]}, "top_over_the_lowest_form_eV": {"r²SCAN": 0.22}}], "lowest_route_in_any_direction": {"hops_in_a_repeat": 2, "repeat_A": 3.15, "highest_hop": 1, "migration_barrier_eV": {"r²SCAN": 0.22, "PBEsol": 0.24, "RPBE": 0.21}}}], "at_the_boundary": [{"defect": "F on a site", "searched": {"PET-MAD": {"starts": 34, "forms": 19}, "r²SCAN": {"forms": 1}}, "forms": [{"form": "A", "F": {"height_A": 0.03, "neighbours_A": {"Mo": [2.16, 2.22, 2.33, 2.39, 2.41]}, "next_atom_beyond_those_A": 3.4, "Voronoi_volume_A3": 15.1, "from_the_nearest_Mo_site_A": 1.12, "Bader_charge_e": -0.81}, "over_the_lowest_form_eV": {"r²SCAN": 0.0}}], "lowest_form_over_the_lowest_state_of_F_here_eV": {"r²SCAN": 0.64, "PBEsol": 0.67, "RPBE": 0.6}}, {"defect": "F in place of Mo, with one Mo vacancy", "not_calculated": "The learned potential put this defect's forms, and any routes that it found, over 1 eV above another's."}, {"defect": "F as an interstitial", "searched": {"PET-MAD": {"starts": 134, "forms": 58, "paths": 452}, "r²SCAN": {"forms": 10, "paths": 14, "further_tops_looked_at": 42}}, "forms": [{"form": "A", "F": {"height_A": 0.03, "neighbours_A": {"Mo": [2.15, 2.21, 2.29, 2.43, 2.63, 2.74]}, "next_atom_beyond_those_A": 3.13, "Voronoi_volume_A3": 13.9, "Bader_charge_e": -0.82}, "over_the_lowest_form_eV": {"r²SCAN": 0.0}}, {"form": "B", "F": {"height_A": 0.03, "neighbours_A": {"Mo": [2.15, 2.22, 2.29, 2.43, 2.62, 2.73]}, "next_atom_beyond_those_A": 3.12, "Voronoi_volume_A3": 13.9, "Bader_charge_e": -0.82}, "over_the_lowest_form_eV": {"r²SCAN": 0.0}}, {"form": "C", "F": {"height_A": 0.36, "neighbours_A": {"Mo": [2.15, 2.22, 2.29, 2.47, 2.63, 2.68]}, "next_atom_beyond_those_A": 3.12, "Voronoi_volume_A3": 13.9, "Bader_charge_e": -0.82}, "over_the_lowest_form_eV": {"r²SCAN": 0.01}}, {"form": "D", "F": {"height_A": 0.96, "neighbours_A": {"Mo": [2.13, 2.16, 2.18, 2.22]}, "next_atom_beyond_those_A": 2.78, "Voronoi_volume_A3": 13.8, "Bader_charge_e": -0.81}, "over_the_lowest_form_eV": {"r²SCAN": 0.01}}, {"form": "E", "F": {"height_A": 1.31, "neighbours_A": {"Mo": [2.13, 2.16, 2.19, 2.22]}, "next_atom_beyond_those_A": 2.71, "Voronoi_volume_A3": 13.8, "Bader_charge_e": -0.81}, "host_atoms_well_off_their_sites": 1, "over_the_lowest_form_eV": {"r²SCAN": 0.06}}, {"form": "F", "F": {"height_A": 0.05, "neighbours_A": {"Mo": [2.09, 2.11, 2.15, 2.19]}, "next_atom_beyond_those_A": 2.99, "Voronoi_volume_A3": 13.3, "Bader_charge_e": -0.82}, "over_the_lowest_form_eV": {"r²SCAN": 0.26}}, {"form": "G", "F": {"height_A": 0.17, "neighbours_A": {"Mo": [2.08, 2.12, 2.3, 2.31]}, "next_atom_beyond_those_A": 2.8, "Voronoi_volume_A3": 14.6, "Bader_charge_e": -0.81}, "host_atoms_well_off_their_sites": 1, "over_the_lowest_form_eV": {"r²SCAN": 0.71}}, {"form": "H", "F": {"height_A": 0.16, "neighbours_A": {"Mo": [2.07, 2.08, 2.26, 2.28, 2.29, 2.65]}, "next_atom_beyond_those_A": 3.19, "Voronoi_volume_A3": 11.7, "Bader_charge_e": -0.84}, "over_the_lowest_form_eV": {"r²SCAN": 1.35}}, {"form": "I", "F": {"height_A": 0.22, "neighbours_A": {"Mo": [2.09, 2.09, 2.1, 2.11]}, "next_atom_beyond_those_A": 2.74, "Voronoi_volume_A3": 11.8, "Bader_charge_e": -0.82}, "over_the_lowest_form_eV": {"r²SCAN": 2.03}}], "lowest_form_over_the_lowest_state_of_F_here_eV": {"r²SCAN": 0.0, "PBEsol": 0.0, "RPBE": 0.0}, "main_hops": [{"hop": 1, "between_forms": ["B", "C"], "atoms_that_move_A": [["Mo", 0.54]], "Mo_at_the_top": {"height_A": 0.11, "neighbours_A": {"Mo": [2.59, 2.85, 3.02, 3.03, 3.06, 3.09, 3.09, 3.11, 3.15, 3.22, 3.24, 3.24, 3.35, 3.37], "F": [3.16]}, "next_atom_beyond_those_A": 3.46, "Voronoi_volume_A3": 19.5, "Bader_charge_e": 0.23}, "top_over_its_two_ends_eV": {"r²SCAN": [0.02, 0.01]}, "top_over_the_lowest_form_eV": {"r²SCAN": 0.02}}, {"hop": 2, "between_forms": ["D", "D"], "atoms_that_move_A": [["F", 1.78]], "F_at_the_top": {"height_A": 0.8, "neighbours_A": {"Mo": [2.08, 2.15, 2.19, 2.53, 2.53]}, "next_atom_beyond_those_A": 3.1, "Voronoi_volume_A3": 14.0, "Bader_charge_e": -0.82}, "top_over_its_two_ends_eV": {"r²SCAN": [0.29, 0.29]}, "top_over_the_lowest_form_eV": {"r²SCAN": 0.31}}, {"hop": 3, "between_forms": ["C", "D"], "atoms_that_move_A": [["F", 1.5], ["Mo", 0.92]], "F_at_the_top": {"height_A": 0.34, "neighbours_A": {"Mo": [2.1, 2.22, 2.22, 2.25]}, "next_atom_beyond_those_A": 2.87, "Voronoi_volume_A3": 13.6, "Bader_charge_e": -0.82}, "top_over_its_two_ends_eV": {"r²SCAN": [0.32, 0.32]}, "top_over_the_lowest_form_eV": {"r²SCAN": 0.33}}, {"hop": 4, "between_forms": ["B", "C"], "atoms_that_move_A": [["F", 1.6]], "F_at_the_top": {"height_A": 0.16, "neighbours_A": {"Mo": [2.17, 2.34, 2.35, 2.42, 2.47, 2.71, 2.71]}, "next_atom_beyond_those_A": 3.43, "Voronoi_volume_A3": 13.5, "Bader_charge_e": -0.84}, "top_over_its_two_ends_eV": {"r²SCAN": [0.35, 0.34]}, "top_over_the_lowest_form_eV": {"r²SCAN": 0.35}}, {"hop": 5, "between_forms": ["G", "D"], "atoms_that_move_A": [["F", 1.86], ["Mo", 1.18]], "F_at_the_top": {"height_A": 0.17, "neighbours_A": {"Mo": [2.08, 2.12, 2.3, 2.31]}, "next_atom_beyond_those_A": 2.8, "Voronoi_volume_A3": 14.6, "Bader_charge_e": -0.81}, "top": "Its higher end, as no barrier was found between the two.", "top_over_its_two_ends_eV": {"r²SCAN": [0.0, 0.7]}, "top_over_the_lowest_form_eV": {"r²SCAN": 0.71}}, {"hop": 6, "between_forms": ["H", "F"], "atoms_that_move_A": [["F", 2.05]], "F_at_the_top": {"height_A": 0.16, "neighbours_A": {"Mo": [1.99, 2.0, 2.07]}, "next_atom_beyond_those_A": 2.75, "Voronoi_volume_A3": 13.5, "Bader_charge_e": -0.82}, "top_over_its_two_ends_eV": {"r²SCAN": [0.3, 1.39]}, "top_over_the_lowest_form_eV": {"r²SCAN": 1.65}}, {"hop": 7, "between_forms": ["I", "H"], "atoms_that_move_A": [["F", 1.63]], "F_at_the_top": {"height_A": 0.17, "neighbours_A": {"Mo": [2.05, 2.08, 2.08, 2.22]}, "next_atom_beyond_those_A": 2.69, "Voronoi_volume_A3": 11.4, "Bader_charge_e": -0.83}, "top_over_its_two_ends_eV": {"r²SCAN": [0.09, 0.77]}, "top_over_the_lowest_form_eV": {"r²SCAN": 2.12}}, {"hop": 8, "between_forms": ["I", "G"], "atoms_that_move_A": [["F", 2.35], ["Mo", 0.89]], "F_at_the_top": {"height_A": 0.11, "neighbours_A": {"Mo": [2.11, 2.14]}, "next_atom_beyond_those_A": 2.6, "Voronoi_volume_A3": 13.6, "Bader_charge_e": -0.8}, "top_over_its_two_ends_eV": {"r²SCAN": [0.62, 1.93]}, "top_over_the_lowest_form_eV": {"r²SCAN": 2.65}}], "lowest_route_along_[1-10]": {"hops_in_a_repeat": 5, "repeat_A": {"[1-10]": 4.46, "[33-2]": 0.0}, "highest_hop": 4, "migration_barrier_eV": {"r²SCAN": 0.35, "PBEsol": 0.38, "RPBE": 0.32}}, "lowest_route_along_[33-2]": {"hops_in_a_repeat": 6, "repeat_A": {"[1-10]": 2.23, "[33-2]": 7.39}, "highest_hop": 8, "migration_barrier_eV": {"r²SCAN": 2.65, "PBEsol": 2.48, "RPBE": 2.33}}}], "result": {"in the perfect crystal": {"carried_in_r²SCAN_by": "F as an interstitial", "activation_energy_eV": {"r²SCAN": 0.57, "PBEsol": 0.65, "RPBE": 0.71}}, "along [1-10]": {"carried_in_r²SCAN_by": "F as an interstitial", "activation_energy_eV": {"r²SCAN": 0.35, "PBEsol": 0.38, "RPBE": 0.32}}, "along [33-2]": {"carried_in_r²SCAN_by": "F as an interstitial", "activation_energy_eV": {"r²SCAN": 2.65, "PBEsol": 2.48, "RPBE": 2.33}}, "segregation_energy_eV_negative_if_bound": {"r²SCAN": -2.74, "PBEsol": -2.6, "RPBE": -2.47}, "easiest_top_over_the_lowest_state_in_the_perfect_crystal_eV": {"r²SCAN": -2.39, "PBEsol": -2.22, "RPBE": -2.15}, "easiest_direction_less_the_perfect_crystal_eV": {"r²SCAN": -0.22, "PBEsol": -0.27, "RPBE": -0.39}, "agreement": "The methods agree on the sign. In r²SCAN, PBEsol and RPBE the activation energy is lower along the boundary. They span 0.17 eV, or 44% of the largest.", "with_the_segregation_energy_counted": {"about": "That difference plus the segregation energy is the change in the activation energy of the flux of F, while it's dilute and in equilibrium with the perfect crystal. A strongly bound one soon fills its sites, and then gains less.", "easiest_direction_less_the_perfect_crystal_eV": {"r²SCAN": -2.96, "PBEsol": -2.88, "RPBE": -2.86}, "agreement": "The methods agree on the sign. In r²SCAN, PBEsol and RPBE that flux has a lower activation energy along the boundary. They span 0.10 eV, or 3% of the largest."}, "log10_rates": {"about": "The common logarithm of (kT/h) exp(−E/kT), per second, with that activation energy as E. The prefactor is assumed, and entropies and correlation are left out, so it may be off by a few powers of ten.", "at_100_C": {"easiest direction": {"r²SCAN": 8.2, "PBEsol": 7.8, "RPBE": 8.6, "spread": 0.8}, "perfect crystal": {"r²SCAN": 5.2, "PBEsol": 4.1, "RPBE": 3.3, "spread": 1.9}}, "at_400_C": {"easiest direction": {"r²SCAN": 10.5, "PBEsol": 10.3, "RPBE": 10.8, "spread": 0.5}, "perfect crystal": {"r²SCAN": 8.9, "PBEsol": 8.3, "RPBE": 7.8, "spread": 1.1}}}}, "structures": {"of": "F as an interstitial, at the boundary, relaxed in r²SCAN", "cell_A": [[6.6838, 7.3892, 0.0], [-6.6838, 7.3892, 0.0], [0.0, 0.0, 27.1508]], "boundary_at_z_A": 13.58, "symbols": "Mo Mo Mo Mo Mo Mo Mo Mo Mo Mo Mo Mo Mo Mo Mo Mo Mo Mo Mo Mo Mo Mo Mo Mo Mo Mo Mo Mo Mo Mo Mo Mo Mo Mo Mo Mo Mo Mo Mo Mo Mo Mo Mo Mo Mo Mo Mo Mo Mo Mo Mo Mo Mo Mo Mo Mo Mo Mo Mo Mo Mo Mo Mo Mo Mo Mo Mo Mo Mo Mo Mo Mo Mo Mo Mo Mo Mo Mo Mo Mo Mo Mo Mo Mo Mo Mo Mo Mo Mo Mo Mo Mo Mo Mo Mo Mo Mo Mo Mo Mo Mo Mo Mo Mo Mo Mo Mo Mo Mo Mo Mo Mo Mo Mo Mo Mo Mo Mo Mo Mo Mo Mo Mo Mo Mo Mo Mo Mo Mo Mo Mo Mo Mo Mo Mo Mo Mo Mo Mo Mo Mo Mo Mo Mo Mo Mo Mo Mo Mo Mo Mo Mo Mo Mo Mo Mo Mo Mo Mo Mo Mo Mo Mo Mo Mo Mo Mo Mo F", "lowest_form_A": [[-1.11, 7.18, 0.16], [-1.11, 4.39, 0.2], [3.34, 1.75, 0.41], [1.11, 6.43, 1.46], [1.11, 3.72, 1.67], [1.11, 1.04, 25.18], [1.11, 3.63, 25.9], [1.11, 6.36, 26.04], [-3.34, 14.56, 0.16], [-3.34, 11.78, 0.2], [1.11, 9.14, 0.41], [-1.11, 13.82, 1.46], [-1.11, 11.11, 1.67], [-1.11, 8.43, 25.18], [-1.11, 11.02, 25.9], [-1.11, 13.75, 26.04], [1.11, 14.56, 0.16], [1.11, 11.78, 0.2], [5.57, 9.14, 0.41], [3.34, 13.82, 1.46], [3.34, 11.11, 1.67], [3.34, 8.43, 25.18], [3.34, 11.02, 25.9], [3.34, 13.75, 26.04], [1.12, 1.13, 2.28], [-1.11, 5.72, 2.75], [3.34, 3.08, 3.08], [3.35, 0.41, 3.65], [1.12, 5.05, 4.14], [1.12, 2.41, 4.57], [-1.11, 7.1, 5.07], [-1.11, 4.41, 5.54], [3.35, 1.74, 5.99], [1.12, 6.44, 6.47], [1.12, 3.74, 6.96], [1.12, 1.06, 7.44], [-1.1, 5.75, 7.92], [3.36, 3.08, 8.38], [3.35, 0.4, 8.83], [1.13, 5.08, 9.34], [1.12, 2.44, 9.79], [-1.09, 7.08, 10.23], [-1.1, 4.42, 10.87], [3.36, 1.75, 11.18], [1.11, 6.39, 11.53], [1.1, 3.72, 12.27], [1.12, 1.04, 12.44], [3.31, 0.19, 13.73], [3.35, 2.87, 13.77], [-1.24, 5.66, 14.06], [1.11, 0.99, 15.06], [1.09, 3.66, 15.27], [1.07, 6.31, 15.94], [3.34, 1.67, 16.34], [-1.14, 4.33, 16.68], [-1.11, 7.0, 17.25], [1.11, 2.36, 17.73], [1.1, 4.99, 18.17], [3.32, 0.31, 18.68], [3.33, 3.0, 19.14], [-1.12, 5.66, 19.59], [1.11, 0.97, 20.07], [1.11, 3.66, 20.56], [1.11, 6.34, 21.04], [3.34, 1.66, 21.53], [-1.12, 4.32, 21.98], [-1.12, 6.99, 22.43], [1.11, 2.32, 22.94], [1.11, 4.94, 23.39], [3.34, 0.31, 23.84], [3.34, 2.98, 24.48], [-1.11, 5.63, 24.77], [-1.11, 8.52, 2.28], [-3.34, 13.11, 2.75], [1.12, 10.47, 3.08], [1.12, 7.8, 3.65], [-1.11, 12.44, 4.14], [-1.11, 9.8, 4.57], [-3.34, 14.49, 5.07], [-3.34, 11.8, 5.54], [1.12, 9.13, 5.99], [-1.1, 13.83, 6.48], [-1.1, 11.14, 6.96], [-1.1, 8.45, 7.44], [-3.33, 13.14, 7.92], [1.13, 10.48, 8.38], [1.13, 7.8, 8.82], [-1.1, 12.46, 9.35], [-1.09, 9.82, 9.78], [-3.33, 14.47, 10.26], [-3.32, 11.78, 10.83], [1.13, 9.16, 11.17], [-1.08, 13.76, 11.6], [-1.09, 11.13, 12.26], [-1.1, 8.39, 12.46], [1.07, 7.67, 13.76], [1.1, 10.38, 13.78], [-2.65, 12.94, 13.74], [-1.12, 8.37, 15.04], [-1.12, 11.07, 15.27], [-1.11, 13.7, 15.9], [1.1, 9.09, 16.35], [-3.35, 11.72, 16.67], [-3.35, 14.39, 17.25], [-1.12, 9.74, 17.74], [-1.12, 12.38, 18.17], [1.1, 7.7, 18.68], [1.11, 10.39, 19.15], [-3.35, 13.05, 19.59], [-1.12, 8.36, 20.07], [-1.12, 11.05, 20.56], [-1.12, 13.73, 21.04], [1.11, 9.04, 21.53], [-3.35, 11.7, 21.97], [-3.35, 14.38, 22.44], [-1.12, 9.71, 22.94], [-1.12, 12.33, 23.39], [1.11, 7.7, 23.84], [1.11, 10.37, 24.48], [-3.34, 13.01, 24.77], [3.34, 8.52, 2.28], [1.12, 13.11, 2.75], [5.57, 10.47, 3.08], [5.58, 7.8, 3.65], [3.35, 12.44, 4.14], [3.35, 9.8, 4.57], [1.12, 14.49, 5.07], [1.12, 11.8, 5.54], [5.58, 9.13, 5.99], [3.35, 13.83, 6.48], [3.35, 11.14, 6.96], [3.35, 8.45, 7.44], [1.12, 13.14, 7.92], [5.58, 10.48, 8.38], [5.58, 7.8, 8.83], [3.35, 12.47, 9.35], [3.35, 9.84, 9.79], [1.11, 14.48, 10.24], [1.13, 11.81, 10.87], [5.57, 9.17, 11.16], [3.36, 13.75, 11.58], [3.34, 11.18, 12.32], [3.35, 8.49, 12.46], [5.56, 7.72, 13.74], [5.56, 10.45, 13.79], [1.01, 13.02, 13.97], [3.32, 8.39, 15.06], [3.31, 11.08, 15.25], [3.32, 13.68, 15.89], [5.55, 9.09, 16.35], [1.1, 11.72, 16.68], [1.09, 14.39, 17.25], [3.33, 9.75, 17.74], [3.33, 12.39, 18.16], [5.56, 7.71, 18.68], [5.56, 10.39, 19.15], [1.1, 13.05, 19.59], [3.33, 8.36, 20.08], [3.33, 11.05, 20.56], [3.33, 13.73, 21.04], [5.56, 9.04, 21.53], [1.11, 11.71, 21.98], [1.11, 14.38, 22.43], [3.34, 9.71, 22.94], [3.34, 12.34, 23.39], [5.57, 7.7, 23.84], [5.57, 10.37, 24.48], [1.11, 13.01, 24.77], [1.89, 5.63, 13.54]], "top_of_the_easiest_route_A": [[-1.11, 7.18, 0.16], [-1.11, 4.39, 0.2], [3.34, 1.75, 0.41], [1.11, 6.43, 1.46], [1.11, 3.72, 1.67], [1.11, 1.04, 25.18], [1.11, 3.63, 25.9], [1.11, 6.36, 26.04], [-3.34, 14.56, 0.16], [-3.34, 11.78, 0.2], [1.11, 9.14, 0.41], [-1.11, 13.82, 1.46], [-1.11, 11.11, 1.67], [-1.11, 8.43, 25.18], [-1.11, 11.02, 25.9], [-1.11, 13.75, 26.04], [1.11, 14.56, 0.16], [1.11, 11.78, 0.2], [5.57, 9.14, 0.41], [3.34, 13.82, 1.46], [3.34, 11.11, 1.67], [3.34, 8.43, 25.18], [3.34, 11.02, 25.9], [3.34, 13.75, 26.04], [1.11, 1.13, 2.28], [-1.11, 5.72, 2.75], [3.34, 3.07, 3.08], [3.34, 0.4, 3.66], [1.11, 5.04, 4.14], [1.11, 2.4, 4.57], [-1.11, 7.09, 5.07], [-1.11, 4.4, 5.54], [3.34, 1.73, 5.99], [1.12, 6.42, 6.48], [1.12, 3.73, 6.96], [1.11, 1.04, 7.44], [-1.11, 5.74, 7.92], [3.34, 3.07, 8.38], [3.34, 0.38, 8.84], [1.12, 5.05, 9.35], [1.12, 2.42, 9.79], [-1.1, 7.06, 10.25], [-1.12, 4.39, 10.85], [3.36, 1.74, 11.17], [1.12, 6.38, 11.54], [1.12, 3.67, 12.24], [1.12, 1.03, 12.45], [3.34, 0.26, 13.76], [3.36, 2.98, 13.76], [-1.59, 5.6, 13.76], [1.12, 1.0, 15.07], [1.12, 3.64, 15.27], [1.12, 6.34, 15.96], [3.36, 1.7, 16.34], [-1.12, 4.34, 16.66], [-1.1, 7.02, 17.25], [1.12, 2.37, 17.73], [1.12, 5.01, 18.16], [3.34, 0.33, 18.68], [3.34, 3.01, 19.14], [-1.11, 5.67, 19.59], [1.12, 0.98, 20.07], [1.12, 3.67, 20.56], [1.12, 6.35, 21.04], [3.34, 1.67, 21.53], [-1.11, 4.33, 21.97], [-1.11, 7.0, 22.43], [1.12, 2.33, 22.94], [1.11, 4.95, 23.39], [3.34, 0.32, 23.84], [3.34, 2.99, 24.48], [-1.11, 5.63, 24.77], [-1.12, 8.52, 2.28], [-3.34, 13.11, 2.75], [1.11, 10.46, 3.08], [1.11, 7.79, 3.66], [-1.12, 12.43, 4.14], [-1.11, 9.79, 4.57], [-3.34, 14.48, 5.07], [-3.34, 11.79, 5.54], [1.11, 9.12, 5.99], [-1.11, 13.81, 6.48], [-1.11, 11.12, 6.96], [-1.11, 8.44, 7.44], [-3.34, 13.12, 7.92], [1.12, 10.46, 8.37], [1.12, 7.78, 8.82], [-1.11, 12.45, 9.35], [-1.11, 9.81, 9.78], [-3.36, 14.45, 10.25], [-3.34, 11.78, 10.85], [1.12, 9.15, 11.16], [-1.11, 13.74, 11.62], [-1.1, 11.13, 12.26], [-1.1, 8.42, 12.46], [1.12, 7.74, 13.75], [1.12, 10.41, 13.75], [-2.86, 12.99, 13.76], [-1.1, 8.4, 15.05], [-1.1, 11.11, 15.24], [-1.11, 13.7, 15.89], [1.12, 9.11, 16.36], [-3.34, 11.73, 16.66], [-3.36, 14.4, 17.25], [-1.1, 9.76, 17.74], [-1.11, 12.4, 18.16], [1.12, 7.72, 18.69], [1.12, 10.41, 19.14], [-3.34, 13.06, 19.59], [-1.11, 8.37, 20.07], [-1.11, 11.06, 20.56], [-1.11, 13.74, 21.04], [1.12, 9.06, 21.53], [-3.34, 11.72, 21.98], [-3.34, 14.39, 22.43], [-1.11, 9.72, 22.94], [-1.12, 12.34, 23.39], [1.11, 7.71, 23.84], [1.11, 10.37, 24.48], [-3.34, 13.02, 24.77], [3.34, 8.52, 2.28], [1.11, 13.11, 2.75], [5.57, 10.46, 3.08], [5.57, 7.79, 3.66], [3.34, 12.43, 4.14], [3.34, 9.79, 4.57], [1.11, 14.48, 5.07], [1.11, 11.79, 5.54], [5.57, 9.12, 5.99], [3.34, 13.81, 6.48], [3.34, 11.12, 6.96], [3.34, 8.44, 7.44], [1.12, 13.12, 7.92], [5.57, 10.46, 8.38], [5.58, 7.77, 8.84], [3.34, 12.45, 9.35], [3.34, 9.81, 9.78], [1.12, 14.45, 10.26], [1.12, 11.79, 10.85], [5.56, 9.13, 11.17], [3.34, 13.74, 11.61], [3.33, 11.14, 12.27], [3.34, 8.43, 12.46], [5.57, 7.66, 13.75], [5.55, 10.37, 13.76], [1.11, 13.03, 13.71], [3.34, 8.4, 15.06], [3.33, 11.11, 15.24], [3.34, 13.7, 15.9], [5.55, 9.09, 16.34], [1.12, 11.75, 16.66], [1.12, 14.41, 17.26], [3.34, 9.76, 17.74], [3.34, 12.4, 18.16], [5.58, 7.72, 18.68], [5.57, 10.4, 19.14], [1.12, 13.06, 19.59], [3.34, 8.37, 20.07], [3.34, 11.06, 20.56], [3.34, 13.74, 21.04], [5.57, 9.06, 21.53], [1.11, 11.72, 21.98], [1.12, 14.39, 22.43], [3.34, 9.72, 22.94], [3.34, 12.34, 23.39], [5.57, 7.71, 23.84], [5.57, 10.37, 24.48], [1.12, 13.02, 24.77], [7.8, -1.82, 13.74]]}, "run_times": ["search for forms and paths on the learned potential PET-MAD, 21 runs (127 to 169 atoms): 2 to 1,664 s each on 8 vCPUs (AMD EPYC, Intel Xeon).", "search for forms and paths on the learned potential PET-MAD, 2 runs (167 to 169 atoms): 4,962 to 5,966 s each on 16 vCPUs (Intel Xeon).", "force constants on the learned potential PET-MAD, from which DFT's optimiser starts, 12 runs (168 to 169 atoms): 38 to 185 s each on 8 vCPUs (AMD EPYC, Intel Xeon).", "r²SCAN relaxations of forms, paths and saddles in the DFT code, 17 runs (168 to 169 atoms): 20 to 184 s each on one H100.", "r²SCAN single point, with a search for lower electronic states, in the DFT code, 17 runs (168 to 169 atoms): 64 to 84 s each on one H100.", "PBEsol stresses of the perfect crystal, for its lattice, in the DFT code (1 atoms): 5 s on 16 vCPUs (AMD EPYC).", "PBEsol single point, with a search for lower electronic states, in the DFT code, 6 runs (168 to 169 atoms): 33 to 45 s each on one H100.", "RPBE stresses of the perfect crystal, for its lattice, in the DFT code (1 atoms): 4 s on 16 vCPUs (AMD EPYC).", "RPBE single point, with a search for lower electronic states, in the DFT code, 6 runs (168 to 169 atoms): 37 to 40 s each on one H100.", "r²SCAN single point, with a search for lower electronic states, in the DFT code, 2 runs (128 to 168 atoms): 310 to 2,512 s each on 16 vCPUs (AMD EPYC, Intel Xeon 6975P-C).", "PBEsol single point, with a search for lower electronic states, in the DFT code, 2 runs (128 to 168 atoms): 219 to 1,392 s each on 16 vCPUs (AMD EPYC, Intel Xeon).", "RPBE single point, with a search for lower electronic states, in the DFT code, 2 runs (128 to 168 atoms): 174 to 1,068 s each on 16 vCPUs (AMD EPYC, Intel Xeon).", "r²SCAN relaxations of forms, paths and saddles in the DFT code, 5 runs (128 to 129 atoms): 167 to 775 s each on 16 vCPUs (AMD EPYC).", "r²SCAN single point, with a search for lower electronic states, in the DFT code, 3 runs (128 to 129 atoms): 37 to 40 s each on one H200.", "PBEsol single point, with a search for lower electronic states, in the DFT code, 3 runs (128 to 129 atoms): 29 to 32 s each on one H200.", "RPBE single point, with a search for lower electronic states, in the DFT code, 3 runs (128 to 129 atoms): 16 to 25 s each on one H200.", "r²SCAN relaxations of forms, paths and saddles in the DFT code, in which at least one calculation stopped for want of memory, 5 runs: 123 to 433 s each on 8 vCPUs (AMD EPYC).", "r²SCAN relaxations of forms, paths and saddles in the DFT code (129 atoms): 398 s on 32 vCPUs (AMD EPYC)."]}